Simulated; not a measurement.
{"formula": "Fr2ZnS2", "space_group": "Ibam", "property": "relaxed structure and formation energy", "method": {"name": "r²SCAN+rVV10", "program": "dft", "known_error": "On compounds with a large volume per atom in our tests, it missed measured formation enthalpies by 0.06 eV per atom and volumes by 1.7% on average."}, "notes": ["A learned potential took the relaxation's first steps, and DFT finished it. No distortion of lower symmetry was looked for, except any that an order of spins or orbitals brings, so the crystal may be unstable against one.", "The values with spin–orbit coupling rest on a further run, with no atom moved. All the others leave it out.", "The hull is built from a list of measured and predicted phases of these elements, in the same method. Most of those were relaxed by a learned potential and then loosely by DFT, which in a few left the potential's cell as it was.", "Our list of phases has no other structure of this formula, so none was compared.", "Nearly all the compounds of Fr from which the hull is built are copies of like elements' compounds, so a missing competing phase is likelier than usual.", "Francium has no stable isotope, so this crystal is radioactive.", "The gap in r²SCAN+rVV10 is typically 20 to 30% too narrow, by our tests."], "values": {"formation_energy_eV_per_atom": -1.228, "energy_above_hull_meV_per_atom": 0, "band_gap_eV": 2.65, "gap_is_direct": false, "least_direct_gap_eV": 2.77, "density_g_per_cm3": 5.82, "volume_Å3_per_atom": 32.86, "magnetic_order": "none", "formation_energy_with_spin_orbit_eV_per_atom": -1.232, "band_gap_with_spin_orbit_eV": 2.65, "least_direct_gap_with_spin_orbit_eV": 2.72, "dimensions_of_bonding": 3, "is_polar": false, "nearest_neighbours_Å": {"Zn–S": 2.39, "Fr–S": 3.52}, "neighbours": {"Fr": "6 S at 3.52 to 3.74 Å and 2 Zn at 3.59 Å", "Zn": "4 S at 2.39 Å [ZnS₄ tetrahedron, angles 96 to 118°]", "S": "2 Zn at 2.39 Å (84° apart) and 6 Fr at 3.52 to 3.74 Å"}, "shortest_distances_of_other_pairs_Å": {"Zn–Zn": 3.2}, "lowest_mixture_of_other_formulas": [{"formula": "Fr6ZnS4", "space_group": "P6_3mc", "share_of_atoms": 0.55, "formation_energy_eV_per_atom": -1.197, "structure_is_by_analogy": true}, {"formula": "Fr2Zn3S4", "space_group": "Ibam", "share_of_atoms": 0.45, "formation_energy_eV_per_atom": -1.153, "structure_is_by_analogy": true}], "energy_above_that_mixture_meV_per_atom": -50}, "structure": {"cell": {"a": 7.29, "b": 14.08, "c": 6.403}, "sites": [["Fr", "8j", 0.1685, 0.3493, 0], ["Zn", "4a", 0, 0, 0.25], ["S", "8j", 0.1686, 0.0904, 0]], "relaxed_in": "r²SCAN+rVV10", "before_relaxation": {"source": "a guess, made by putting other elements into another crystal's structure, with its cell estimated from like compounds, by learned potentials and a fit to DFT's volumes", "space_group": "Ibam", "cell": {"a": 7.364, "b": 14.091, "c": 6.492}, "sites": [["Fr", "8j", 0.1673, 0.3518, 0], ["Zn", "4a", 0, 0, 0.25], ["S", "8j", 0.1705, 0.0921, 0]]}}, "notes_on_the_results": {"notes": ["Through its 4 S, Zn shares edges with 2 Zn. That count leaves out Fr.", "The formation energy is relative to bcc Fr (a calculated form, as the solid has never been made), hcp Zn and orthorhombic S₈.", "The relaxed crystal is itself among the listed phases, one built by analogy with a form of K₂ZnS₂.", "No moments survive from a start with parallel spins.", "The band gap is indirect, from a point near k = (0, 0.88, 0.25) to Γ. The least direct gap lies at Γ. Here k is in the reciprocal axes of the conventional cell."]}, "run_times": {"relaxation_and_ground_state": ["The learned potential PET-MAD, first guess at the structure, which DFT may not use (10 atoms): 12 s on 4 vCPUs (AMD EPYC).", "r²SCAN+rVV10 single point, 3 runs (10 atoms): from 46 s (135 k-points) to 2.0 min (32 k-points, spin-polarised) on 4 vCPUs (Intel Xeon), summing to 3.6 min.", "r²SCAN+rVV10 relaxation (10 atoms, 32 k-points, 6 steps): 3.3 min on 4 vCPUs (Intel Xeon).", "r²SCAN+rVV10 single point with band energies (10 atoms, 32 k-points, bands at 48 k-points): 11 s on 16 vCPUs (AMD EPYC).", "r²SCAN+rVV10 single point with band energies, 2 runs (10 atoms, 32 k-points): 55 s (bands at 11 k-points) and 57 s (bands at 10 k-points) on 4 vCPUs (Intel Xeon).", "r²SCAN+rVV10+SOC single point with band energies (10 atoms, 16 k-points, bands at 9 k-points): 49 s on 16 vCPUs (Intel Xeon).", "Together these used 52 vCPU-minutes."]}}